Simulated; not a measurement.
{"title": "He dissolved in Ta₂N, between its sites and at its vacancies", "series": ["He in conducting nitrides, at vacancies", "He in conducting nitrides, between the sites", "Light impurities in Ta₂N, at N vacancies", "Light impurities in Ta₂N, at Ta vacancies", "Light impurities in Ta₂N, between the sites"], "method": "Plane-wave PAW DFT in VASP 6.6.1, in a neutral periodic cell of the ideal crystal, of fixed size, with no spin–orbit coupling. The supercells have no spin, though PBEsol tested the guest's main structures for a moment. The learned potentials PET-MAD-S 1.6 and PET-OMAD-S 1.0 proposed structures and shaped the optimiser's steps, and give none of the values. r²SCAN relaxed them with quicker settings: a coarse 2×2×2 k-mesh, a smearing of 0.2 eV, a cutoff of 400 eV, and softer PAW datasets, some with fewer semicore shells. Those also gave the guest's force constants, by central differences with the host held still. Its final energies are single points at 500 eV, with the recommended or harder datasets, on a 5×5×5 mesh in the coarse mesh's density (Harris's energy), extrapolated from a smearing of 0.1 eV to none. For those each structure was given any symmetry that it had within 0.1 Å, and stretched to those datasets' lattice, which was relaxed at 800 eV. r²SCAN+rVV10, PBEsol and RPBE gave single points at those structures on the coarse mesh, stretched to each one's own lattice (for r²SCAN+rVV10 only to first order, by the pressure), and take r²SCAN's correction for the mesh and its force constants. Each relaxed its own gases and elements.", "search": "Each potential relaxed the guest from starts all over the crystal and within 2.8 Å of each vacancy, and shook the lowest forms. Forms with a neighbour of another element in the vacancy, and the guest at that neighbour's site, were also sought. r²SCAN screened the unlike low ones by single points, and relaxed the likeliest. A lower form can be missed, and the guest meets no other defect or guest. Twenty random cases were searched again, harder and from another seed but with the same potentials. They gave no lower interstitial, and one trap that was 0.04 eV lower. ", "definitions": "A solution energy is that of putting one guest atom in the crystal, in the lowest form found, and is positive where that costs energy. It's static unless it has the zero-point energies, of the guest and the gas alone. At a vacancy the guest may take the empty site or lie beside it, and the removed atom joins its own pure element (N₂ gas; body-centred cubic Ta), so those energies are lower in a crystal that is poor in that element, and the sites are not for one equilibrium. A binding energy is that gained when an interstitial guest meets a vacancy that is already there. A solubility is the guests per host atom in equilibrium with 1 bar of each named gas, for an ideal gas and guests that don't meet. Above about −2 it only says how far the guest's activity must fall for the solution to be dilute, and any compound that the guest forms with the host would cap it. Values at a temperature count the guest's own harmonic vibrations and its equivalent places, but not the host's vibrations, expansion, melting or changes of phase, which can be worth a decade or two. A relaxation volume is the defect's swelling of the crystal at a fixed shape: the rise in the cell's pressure times its volume, over the bulk modulus for an even scaling of the perfect crystal. A free crystal's can differ much where the crystal is anisotropic or its atoms shift under pressure, and a small one even in sign. The strain energy is roughly what the even swelling would release, and hasn't been taken off.", "known_errors": "We found no sound measurement for this sort of guest and host, so these values are unchecked. In tests, a still finer mesh moved solution and binding energies by up to 0.07 eV (6%) in eight cases, harder datasets at 600 eV by up to 0.04 eV (1%) in six, and a self-consistent density moved five solution energies by up to 0.03 eV (1%). Seventeen metals' vacancies were within 3% of a second program's. The fine mesh's own correction can be 0.6 eV (20 to 60%), so the other methods, which borrow it, aren't wholly independent. The cell's size wasn't tested. Relaxation volumes come from the coarse mesh, and were up to 12% off for five interstitials, and probably about 20% for copper's vacancy, though one doubtful test gave 50%.", "host": {"name": "Ta₂N", "structure": "ε-Fe₂N type, a hexagonal metal with half its octahedral holes filled", "space_group": "P-31m (162)", "r²SCAN lattice constants, Å": [5.297, 5.297, 4.936], "r²SCAN bulk modulus, under a uniform stretch with no relaxation, GPa": 302, "supercell": "108 sites, about 12 Å or more from their images", "formation energy, eV per atom": {"r²SCAN": -1.01, "r²SCAN+rVV10": -1.06, "PBEsol": -1.05, "RPBE": -0.78}, "r²SCAN mean Bader charges, e": {"Ta": 0.9, "N": -1.81}}, "forms": {"as an interstitial": {"solution energy, eV": {"from He gas": {"static": {"r²SCAN": 4.74, "r²SCAN+rVV10": 4.72, "PBEsol": 4.6, "RPBE": 4.9}, "with zero-point energies": {"r²SCAN": 4.84, "r²SCAN+rVV10": 4.82, "PBEsol": 4.71, "RPBE": 5.0}}}, "agreement": "r²SCAN, r²SCAN+rVV10, PBEsol and RPBE put the static solution energy from He gas from 4.60 to 4.90 eV, a spread of 6% of r²SCAN's value.", "log₁₀ of the solubility in this form": {"under He": {"100 °C": {"r²SCAN": -71.1, "r²SCAN+rVV10": -70.8, "PBEsol": -69.2, "RPBE": -73.2}, "400 °C": {"r²SCAN": -42.2, "r²SCAN+rVV10": -42.1, "PBEsol": -41.1, "RPBE": -43.3}, "800 °C": {"r²SCAN": -28.8, "r²SCAN+rVV10": -28.7, "PBEsol": -28.1, "RPBE": -29.4}}}, "r²SCAN's lowest form": {"form": "The guest lies 1.74 Å from the nearest site, which is one of Ta.", "guest's nearest atoms' distances, Å": {"Ta": [1.94, 1.94, 2.1], "N": [2.21, 2.31, 2.31]}, "guest's Bader charge, e": -0.14, "guest's Bader volume, Å³": 3.7, "quanta of the guest's vibrations, meV": [57, 71, 76], "relaxation volume, Å³": 4.2, "strain energy of the fixed cell, eV": 0.01, "atoms around the guest (x y z from it, Å)": "Ta 1.45 -0.88 -0.93; Ta -1.49 0.82 -0.93; Ta 0.49 0.85 1.85; N -0.44 -0.77 -2.03; N 2.15 0.75 0.41; N -0.43 2.23 0.41; Ta -1.33 -2.30 -0.83; Ta 1.34 2.32 -0.81; Ta 0.46 -2.30 1.70; Ta -2.22 -0.75 1.70; N -0.43 -0.75 2.92; N -3.12 0.77 0.44; N 2.23 -2.32 0.44; Ta 0.44 0.76 -3.25"}, "other low forms": [{"static energy over that form, eV": {"r²SCAN": 0.1, "r²SCAN+rVV10": 0.1, "PBEsol": -0.04, "RPBE": 0.04}, "in r²SCAN": {"form": "The guest lies 1.72 Å from the nearest site, which is one of Ta.", "guest's nearest atoms' distances, Å": {"Ta": [1.87, 1.87, 2.4, 2.4], "N": [2.35]}, "guest's Bader charge, e": -0.18, "guest's Bader volume, Å³": 3.7, "quanta of the guest's vibrations, meV": [44, 79, 83], "relaxation volume, Å³": 4.6, "strain energy of the fixed cell, eV": 0.01, "atoms around the guest (x y z from it, Å)": "Ta -0.93 0.93 1.32; Ta 0.93 0.93 -1.32; N 0.00 2.35 0.00; Ta -1.86 -0.77 -1.31; Ta 1.86 -0.77 1.31; N 0.00 -0.69 -2.46; N 0.00 -0.69 2.46; Ta -0.90 -2.22 1.21; Ta 0.90 -2.22 -1.21; Ta -1.79 2.36 -1.19; Ta 1.79 2.36 1.19; N -2.66 -2.23 0.00; N 2.66 -2.23 0.00"}}, {"static energy over that form, eV": {"r²SCAN": 0.21, "r²SCAN+rVV10": 0.23, "PBEsol": 0.25, "RPBE": 0.2}, "in r²SCAN": {"form": "The guest lies 1.44 Å from the nearest site, which is one of Ta.", "guest's nearest atoms' distances, Å": {"Ta": [1.85, 2.15, 2.23, 2.23], "N": [2.23, 2.36, 2.36]}, "guest's Bader charge, e": -0.14, "guest's Bader volume, Å³": 3.9, "quanta of the guest's vibrations, meV": [35, 59, 96], "relaxation volume, Å³": 5.8, "strain energy of the fixed cell, eV": 0.02, "atoms around the guest (x y z from it, Å)": "Ta 1.69 0.00 -0.75; Ta -0.53 0.00 2.09; N -2.13 0.00 0.64; Ta -1.41 -1.63 -0.56; Ta -1.41 1.63 -0.56; N 0.44 1.51 -1.76; N 0.44 -1.51 -1.76; Ta -0.46 0.00 -3.02; Ta 2.19 -1.51 1.86; Ta 2.19 1.51 1.86; N 3.17 0.00 0.70; Ta 1.32 3.04 -0.54; Ta 1.32 -3.04 -0.54"}}]}, "at the N vacancy": {"site": "N has 2 kinds of site, and its lowest vacancy found is on the Wyckoff site 2d with or without the guest.", "lone vacancy's formation energy, eV": {"r²SCAN": 3.34, "r²SCAN+rVV10": 3.51, "PBEsol": 3.45, "RPBE": 2.59}, "solution energy, with the making of the vacancy, eV": {"from He gas": {"static": {"r²SCAN": 6.93, "r²SCAN+rVV10": 7.07, "PBEsol": 6.89, "RPBE": 6.39}, "with zero-point energies": {"r²SCAN": 7.03, "r²SCAN+rVV10": 7.18, "PBEsol": 6.99, "RPBE": 6.5}}}, "binding energy, eV": {"static": {"r²SCAN": 1.16, "r²SCAN+rVV10": 1.16, "PBEsol": 1.17, "RPBE": 1.1}, "with zero-point energies": {"r²SCAN": 1.15, "r²SCAN+rVV10": 1.15, "PBEsol": 1.16, "RPBE": 1.09}}, "agreement": "r²SCAN, r²SCAN+rVV10, PBEsol and RPBE put the static binding energy from 1.10 to 1.17 eV, a spread of 6% of r²SCAN's value.", "log₁₀ of the vacancies per host atom that would trap half of the guests": {"100 °C": {"r²SCAN": -16.0, "r²SCAN+rVV10": -16.0, "PBEsol": -16.1, "RPBE": -15.1}, "400 °C": {"r²SCAN": -9.0, "r²SCAN+rVV10": -9.0, "PBEsol": -9.0, "RPBE": -8.5}, "800 °C": {"r²SCAN": -5.7, "r²SCAN+rVV10": -5.7, "PBEsol": -5.7, "RPBE": -5.3}}, "in r²SCAN": {"form": "The guest lies 1.07 Å from the nearest site, which is one of N. Site with no atom of its own within 0.7 Å: N (1.1 Å from the guest).", "guest's nearest atoms' distances, Å": {"Ta": [1.92, 1.92, 1.92]}, "guest's Bader charge, e": -0.19, "guest's Bader volume, Å³": 3.7, "quanta of the guest's vibrations, meV": [43, 84, 84], "relaxation volume, Å³": 2.6, "strain energy of the fixed cell, eV": 0.0, "atoms around the guest (x y z from it, Å)": "Ta -0.98 -1.64 -0.19; Ta -0.93 1.67 -0.19; Ta 1.91 -0.03 -0.19; Ta -1.75 -0.04 2.31; Ta 0.84 1.54 2.31; Ta 0.91 -1.50 2.31; Ta 0.87 -1.53 -2.62; Ta 0.89 1.52 -2.62; Ta -1.76 0.01 -2.62; N 0.00 3.11 1.08; N -2.69 -1.55 1.08; N 2.69 -1.55 1.08; N 2.66 1.54 -1.41; N 0.01 -3.08 -1.41; N -2.67 1.53 -1.41"}}, "at the Ta vacancy": {"lone vacancy's formation energy, eV": {"r²SCAN": 2.47, "r²SCAN+rVV10": 2.65, "PBEsol": 2.73, "RPBE": 2.2}, "solution energy, with the making of the vacancy, eV": {"from He gas": {"static": {"r²SCAN": 3.5, "r²SCAN+rVV10": 3.63, "PBEsol": 3.71, "RPBE": 3.4}, "with zero-point energies": {"r²SCAN": 3.59, "r²SCAN+rVV10": 3.73, "PBEsol": 3.8, "RPBE": 3.49}}}, "binding energy, eV": {"static": {"r²SCAN": 3.7, "r²SCAN+rVV10": 3.74, "PBEsol": 3.63, "RPBE": 3.7}, "with zero-point energies": {"r²SCAN": 3.71, "r²SCAN+rVV10": 3.75, "PBEsol": 3.64, "RPBE": 3.71}}, "agreement": "r²SCAN, r²SCAN+rVV10, PBEsol and RPBE put the static binding energy from 3.63 to 3.74 eV, a spread of 3% of r²SCAN's value.", "log₁₀ of the vacancies per host atom that would trap half of the guests": {"100 °C": {"r²SCAN": -50.4, "r²SCAN+rVV10": -50.8, "PBEsol": -49.2, "RPBE": -50.3}, "400 °C": {"r²SCAN": -28.0, "r²SCAN+rVV10": -28.2, "PBEsol": -27.3, "RPBE": -27.9}, "800 °C": {"r²SCAN": -17.5, "r²SCAN+rVV10": -17.7, "PBEsol": -17.1, "RPBE": -17.4}}, "in r²SCAN": {"form": "The guest is on a site of Ta, 0.03 Å from its centre.", "guest's nearest atoms' distances, Å": {"N": [2.21, 2.22, 2.22]}, "guest's Bader charge, e": -0.08, "guest's Bader volume, Å³": 5.6, "quanta of the guest's vibrations, meV": [47, 63, 76], "relaxation volume, Å³": -2.3, "strain energy of the fixed cell, eV": 0.0, "atoms around the guest (x y z from it, Å)": "N -0.90 1.56 1.28; N 1.83 0.02 -1.25; N -0.94 -1.58 -1.25; Ta 0.88 -1.52 -2.37; Ta 0.88 1.49 2.40; Ta -1.73 -0.02 2.40; Ta -0.04 -3.02 0.02; Ta 2.64 -1.48 0.02; Ta 0.00 3.03 0.06; Ta -2.62 1.51 0.06; Ta 0.94 1.48 -2.49; Ta -1.75 -0.07 -2.49; Ta -2.65 -1.54 0.01; Ta 2.66 1.52 0.01; Ta 0.92 -1.59 2.57"}}}, "run_times": ["a perfect crystal, relaxed in r²SCAN in VASP, 3 runs (1 to 9 atoms): 60 to 1,404 s each on 32 vCPUs (AMD EPYC, Intel Xeon).", "a perfect crystal, relaxed in PBEsol in VASP, 2 runs (1 to 9 atoms): 65 to 1,198 s each on 32 vCPUs (Intel Xeon).", "a perfect crystal, relaxed in RPBE in VASP, 2 runs (1 to 9 atoms): 53 to 1,016 s each on 32 vCPUs (AMD EPYC, Intel Xeon).", "a perfect crystal, relaxed in r²SCAN+rVV10 in VASP, 2 runs (1 to 9 atoms): 73 to 1,318 s each on 32 vCPUs (AMD EPYC).", "a reference gas, relaxed in r²SCAN in VASP, with its vibrations, 2 runs (1 to 2 atoms): 48 to 351 s each on 16 vCPUs (AMD EPYC).", "a reference gas, relaxed in PBEsol in VASP, with its vibrations, 2 runs (1 to 2 atoms): 33 to 131 s each on 16 vCPUs (AMD EPYC).", "a reference gas, relaxed in RPBE in VASP, with its vibrations, 2 runs (1 to 2 atoms): 43 to 185 s each on 16 vCPUs (AMD EPYC).", "a reference gas, relaxed in r²SCAN+rVV10 in VASP, with its vibrations, 2 runs (1 to 2 atoms): 65 to 1,448 s each on 16 vCPUs (AMD EPYC).", "single points in r²SCAN and r²SCAN+rVV10 in VASP, with Bader charges by critic2, and r²SCAN's levels on the fine mesh, 12 runs (107 to 109 atoms): 2,813 to 7,018 s each on 32 vCPUs (AMD EPYC, Intel Xeon).", "a PBEsol single point in VASP, on the coarse mesh, 12 runs (107 to 109 atoms): 508 to 1,016 s each on 16 vCPUs (AMD EPYC, Intel Xeon).", "a RPBE single point in VASP, on the coarse mesh, 12 runs (107 to 109 atoms): 614 to 1,521 s each on 16 vCPUs (AMD EPYC, Intel Xeon).", "a search for forms and paths with the learned potential PET-MAD-S 1.6, which only proposes structures (109 atoms): 965 s on 8 vCPUs (AMD EPYC).", "a search for forms and paths with the learned potential PET-OMAD-S 1.0, which only proposes structures (109 atoms): 1,278 s on 8 vCPUs (AMD EPYC).", "the choice of the next runs, with any further paths from the learned potential PET-MAD-S 1.6, 9 runs: 2 to 708 s each on 4 vCPUs (AMD EPYC, Intel Xeon).", "a r²SCAN single point in VASP, to screen a proposed structure, 39 runs (107 to 109 atoms): 452 to 1,571 s each on 16 vCPUs (AMD EPYC, Intel Xeon).", "a r²SCAN relaxation in VASP, with the guest's force constants, 7 runs (108 to 109 atoms): 1,500 to 4,198 s each on 32 vCPUs (AMD EPYC, Intel Xeon).", "a r²SCAN search for a saddle in VASP, with the guest's force constants and a descent to its ends, 9 runs (109 atoms): 1,054 to 4,780 s each on 32 vCPUs (AMD EPYC, Intel Xeon).", "a r²SCAN search for a saddle in VASP, from an elastic band, with the guest's force constants and a descent to its ends (109 atoms): 19,624 s on 32 vCPUs (Intel Xeon).", "PBEsol single points in VASP, with and without spin, 4 runs (108 to 109 atoms): 1,670 to 2,242 s each on 16 vCPUs (AMD EPYC).", "a search for single sites' forms with the learned potential PET-MAD-S 1.6, which only proposes structures, 2 runs (107 atoms): 471 to 826 s each on 4 vCPUs (AMD EPYC).", "a search for single sites' forms with the learned potential PET-OMat-S 1.0, which only proposes structures, 2 runs (107 atoms): 535 to 599 s each on 4 vCPUs (AMD EPYC).", "a r²SCAN relaxation in VASP, 3 runs (107 atoms): 911 to 1,041 s each on 32 vCPUs (AMD EPYC).", "a search for the guest's forms at a vacancy with the learned potential PET-MAD-S 1.6, which only proposes structures, 4 runs (108 atoms): 161 to 492 s each on 8 vCPUs (AMD EPYC, Intel Xeon).", "a search for the guest's forms at a vacancy with the learned potential PET-OMAD-S 1.0, which only proposes structures, 2 runs (108 atoms): 145 to 277 s each on 8 vCPUs (AMD EPYC, Intel Xeon)."]}